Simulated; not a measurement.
{"property": "segregation of a dopant, solute or vacancy to a planar fault", "host": "Al3Sc", "host_structure": "L1₂", "fault": "superlattice intrinsic stacking fault on (1 1 1), with a shift of 1/3[-1 -1 2]", "guest": "Mo on a site of Al", "series": ["Guests on sites of Al at the superlattice intrinsic stacking fault on (1 1 1), with a shift of 1/3[-1 -1 2] in L1₂ Al3Sc"], "definition": "A segregation energy is that of the cell with the guest at a site, less that with it at the reference, 10.6 Å from the fault's middle. A negative one means that the fault binds the guest.", "method": "r²SCAN, with plane waves and PAW, in a fixed periodic cell of 120 sites, in which the faults lie 24 Å apart and the guest 10.0 Å from its images. The learned potential PET-MAD, which knows no charge, relaxed 15 starts, with the guest or its neighbours pushed off each site. r²SCAN relaxed every atom, from each ideal site, keeping each start's symmetry. The plane waves faded out smoothly about a cutoff of 450 eV, with Gaussian smearing of 0.2 eV, and energies are taken to zero width. It was relaxed on 3×3×1 k-points, and its energy is on 7×7×2. The DFT code's search for lower electronic states ran on each final structure, on the coarser mesh, and included magnetic ones. PBEsol and RPBE repeated the main sites as single points on r²SCAN's structures, at 300 and 300 eV. The structures were scaled by 0.996 for PBEsol and 1.013 for RPBE, which brings the pure host to that functional's own volume. There is no spin–orbit coupling, and no vibration or temperature. Neighbours are listed out to 3.53 Å, or to 1.22 times the nearest one's distance if that is more.", "known_errors": "These segregation energies haven't been checked against measurements. Wider or longer cells, or denser k-meshes, moved the energies of ten substitutional solutes in nonmagnetic elemental metals by 0.005 eV (5%) on average, and at most by 0.02. Larger cells weren't tried in compounds. A search with three times the starts and no symmetry changed one of 13 cases drawn at random, none of them an interstitial, by over 0.01 eV. That was Ni in TiN, by 0.06, which can leave its site in several directions. A metal's expansion is an estimate, corrected by the finer mesh's stress and a guessed stiffness, and can differ by 0.05 Å from its relaxed structure's.", "segregation_energy_on_the_site_nearest_the_fault's_middle_eV": {"r2SCAN": -0.238, "PBEsol": -0.226, "RPBE": -0.209}, "agreement": "The methods agree on the sign. They span 0.029, or 13% of their mean size.", "sites": [{"height_ang": 1.16, "segregation_energy_eV": {"r2SCAN": -0.238, "PBEsol": -0.226, "RPBE": -0.209}, "r2SCAN": {"without_the_guest": {"neighbours_ang": "2 Al at 2.744, 2 Al at 2.832, 2 Al at 2.854, 2 Sc at 2.891, 1 Sc at 2.910, 1 Sc at 2.919, 2 Al at 3.036", "bader_charge_e": -0.47}, "neighbours_ang": "2 Al at 2.752, 1 Al at 2.786, 1 Al at 2.791, 2 Al at 2.799, 1 Al at 2.812, 1 Al at 2.818, 1 Sc at 2.872, 1 Sc at 2.911, 1 Sc at 2.932, 1 Sc at 2.937", "move_off_the_site_ang": 0.17, "segregation_on_the_coarser_mesh_eV": -0.292}}, {"height_ang": 3.5, "segregation_energy_eV": {"r2SCAN": -0.132, "PBEsol": -0.119, "RPBE": -0.101}, "r2SCAN": {"without_the_guest": {"neighbours_ang": "2 Al at 2.854, 2 Al at 2.877, 1 Sc at 2.881, 2 Al at 2.886, 3 Sc at 2.890, 2 Al at 2.903", "bader_charge_e": -0.37}, "neighbours_ang": "2 Al at 2.768, 2 Al at 2.792, 2 Al at 2.803, 2 Al at 2.819, 1 Sc at 2.889, 3 Sc at 2.928", "move_off_the_site_ang": 0.04, "bader_charge_e": -1.27, "segregation_on_the_coarser_mesh_eV": -0.211}}, {"height_ang": 5.86, "segregation_energy_eV": {"r2SCAN": -0.004}, "r2SCAN": {"without_the_guest": {"neighbours_ang": "6 Al at 2.888, 4 Sc at 2.892, 2 Al at 2.891", "bader_charge_e": -0.43}, "neighbours_ang": "4 Al at 2.792, 4 Al at 2.799, 1 Sc at 2.909, 1 Sc at 2.919, 2 Sc at 2.925", "move_off_the_site_ang": 0.01, "bader_charge_e": -1.3, "segregation_on_the_coarser_mesh_eV": -0.062}}, {"height_ang": 8.22, "segregation_energy_eV": {"r2SCAN": -0.006}, "r2SCAN": {"without_the_guest": {"neighbours_ang": "8 Al at 2.890, 3 Sc at 2.891, 1 Sc at 2.902", "bader_charge_e": -0.42}, "neighbours_ang": "5 Al at 2.795, 3 Al at 2.801, 1 Sc at 2.911, 3 Sc at 2.927", "move_off_the_site_ang": 0.0, "bader_charge_e": -1.28, "segregation_on_the_coarser_mesh_eV": -0.042}}, {"height_ang": 10.58, "role": "the reference", "stands_at_eV": 0.0, "r2SCAN": {"without_the_guest": {"neighbours_ang": "8 Al at 2.891, 4 Sc at 2.890", "bader_charge_e": -0.42}, "neighbours_ang": "5 Al at 2.796, 3 Al at 2.801, 1 Sc at 2.910, 1 Sc at 2.916, 2 Sc at 2.925", "move_off_the_site_ang": 0.0, "bader_charge_e": -1.28}}], "change_in_the_fault's_energy_for_each_percent_of_those_sites_mJ_per_m2": {"about": "It's an estimate for dilute guests spread at random, with no segregation. One part sums the energies on the 6 atomic planes of Al nearest the fault, and is uncertain by about 0.6, from the reference alone. The other is from the fault's own stress, as each per cent changes the lattice by +0.032%, taken as alike along all axes.", "r2SCAN": -13.6, "its_parts": {"from_the_sites": -12.4, "from_the_lattice": -1.2}}, "relaxation_volume_at_the_reference_from_the_cell's_pressure_r2SCAN_ang3": 2.2, "clean_fault_r2SCAN": {"energy_mJ_per_m2": 224, "expansion_along_the_normal_ang": -0.08, "volume_for_each_site_ang3": 17.03}, "perfect_crystal_r2SCAN": {"space_group": "Pm-3m (221)", "unstrained_cell_to_which_the_indices_refer": {"a_ang": 4.087, "b_ang": 4.087, "c_ang": 4.087, "alpha": 90.0, "beta": 90.0, "gamma": 90.0}, "bulk_modulus_at_fixed_shape_and_sites_GPa": 94}, "structures_r2SCAN": {"about": "The atoms are those nearest the guest, in Å from it, with z along the fault's normal.", "cell_ang": [[8.669, -5.005, 0.0], [0.0, 10.01, 0.0], [-2.89, -1.668, 23.551]], "at_a_height_of_1.16_ang": ["Mo 0.000 0.000 0.000", "Al -2.751 0.087 0.012", "Al -1.453 2.338 0.011", "Al 2.786 0.060 0.010", "Al 1.339 -2.448 0.011", "Al -0.115 1.631 -2.270", "Al -1.473 -0.719 -2.270", "Al -0.082 1.648 2.277", "Al -1.472 -0.759 2.279", "Sc 1.391 -0.806 -2.380", "Sc 1.399 -0.813 2.420", "Sc 1.386 2.583 -0.010", "Sc -1.548 -2.496 -0.010", "Al 2.812 1.718 2.365", "Al -0.086 -3.303 2.365", "Al -2.896 1.669 -2.326", "Al 2.895 1.671 -2.348", "Al -0.003 -3.346 -2.349", "Al -2.960 1.706 2.353", "Al -0.083 0.047 -4.684", "Al 4.247 2.442 0.016", "Al 0.006 -4.904 0.015", "Al 4.261 -0.714 -2.321", "Al 2.750 -3.338 -2.320", "Al 2.826 -3.296 2.347", "Sc 4.290 -2.480 -0.009", "Al 1.359 0.892 4.717", "Al -0.096 -1.629 4.718", "Al -2.953 -3.278 2.367", "Sc -1.528 4.212 -2.281"], "at_the_reference": ["Mo 0.000 0.000 0.000", "Al -2.794 0.018 0.026", "Al 2.795 -0.014 -0.021", "Al 1.413 -2.412 -0.021", "Al 0.036 -1.620 -2.280", "Al -1.412 2.416 0.024", "Al -0.038 1.621 2.281", "Al 1.424 0.783 -2.283", "Al -1.424 -0.778 2.286", "Sc -1.452 0.840 -2.378", "Sc 1.451 -0.838 2.386", "Sc -1.462 -2.531 0.002", "Sc 1.463 2.535 -0.001", "Al -2.886 -1.672 -2.363", "Al 2.884 1.676 2.365", "Al -0.009 -3.335 2.366", "Al 0.007 3.340 -2.364", "Al 2.903 -1.675 -2.367", "Al -2.906 1.679 2.369", "Al 2.878 -3.333 2.349", "Al -2.877 3.336 -2.347", "Al -1.425 -0.849 -4.711", "Al 0.025 1.660 -4.711", "Al -2.892 -3.310 2.374", "Al 2.893 3.313 -2.372", "Al -0.025 -1.658 4.715", "Al 1.425 0.855 4.716", "Al 0.001 -5.003 0.002", "Sc -4.334 2.504 0.001", "Sc 1.463 -4.183 -2.361"]}, "run_times": ["r²SCAN relaxation of the perfect crystal, in the DFT code (4 atoms): 14 s on 8 vCPUs (AMD EPYC).", "a search of a boundary's structures on the learned potential PET-MAD (40 atoms): 38 s on 16 vCPUs (Intel Xeon).", "r²SCAN relaxation of a fault, with single points of it and of the perfect crystal, in the DFT code (40 atoms): 290 s on 16 vCPUs (AMD EPYC).", "a search of a guest's sites and forms on the learned potential PET-MAD (120 atoms): 33 s on 16 vCPUs (AMD EPYC).", "r²SCAN runs of the wide cell without a guest, in the DFT code, 2 runs (120 atoms): 127 to 193 s each on 16 vCPUs (AMD EPYC, Intel Xeon).", "r²SCAN relaxation and single point of a guest at one site, in the DFT code, 5 runs (120 atoms): 1,276 to 4,478 s each on 16 vCPUs (Intel Xeon).", "PBEsol search for the perfect crystal's volume, in the DFT code (4 atoms): 5 s on 8 vCPUs (AMD EPYC).", "PBEsol single points on r²SCAN's structures, in the DFT code, 3 runs (120 atoms): 290 to 2,755 s each on 16 vCPUs (Intel Xeon).", "RPBE search for the perfect crystal's volume, in the DFT code (4 atoms): 6 s on 8 vCPUs (AMD EPYC).", "RPBE single points on r²SCAN's structures, in the DFT code, 3 runs (120 atoms): 324 to 2,989 s each on 16 vCPUs (Intel Xeon)."]}